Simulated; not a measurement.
{"material": "F-43m ZnTe(110) on R-3m CuAlO₂(01-12)", "family": "junctions of semiconductors and insulators", "design": {"substrate": "CuAlO2", "film": "ZnTe", "fit": 1}, "method": "One abrupt interface between two stoichiometric slabs in vacuum, at 0 K, with the film strained to the substrate. Indices are on the axes of each space group's standard setting. Each crystal was relaxed beforehand in r²SCAN+rVV10 in VASP. The learned potential PET-MAD ranked its faces and endings, and with D3 chose the arrangement, and but for magnetic metals and some other magnets set the film's thinning and inner displacements and each slab's far face, which DFT holds as they are. r²SCAN+rVV10 in our DFT code (PAW, 480 eV, dipole correction) relaxed up to 6 Å on each side of the interface, and the same atoms of each slab alone, for up to three pairs of endings. The values are those of the pair with the highest work of separation less the cost of its two cuts, which is the potential's less what the bare slabs gain in DFT. Band edges are those of the unstrained bulk crystals in HSE06, plus any spin–orbit shift from r²SCAN in VASP, lined up by the atoms' potentials in each slab's middle, and followed to the interface along any field there.", "check_against_measurements": {"summary": "The valence offsets were compared with published measurements on 103 pairs, whatever face was measured, and the conduction offsets on 40, many of them derived from measured gaps. They were 0.91 and 0.93 eV off (root mean square). Half of the valence offsets were within 0.38 eV, but 19 missed by over 1 eV, and the worst by 3.9 eV. Sorted afterwards, those with a face that is said to be made neutral by a partly filled plane, or with a warning of a field, did no better than predicting no change, and those with a gap of over 6 eV were about 1.2 eV off. The work and the dipole are unchecked. About a fifth of the library was added after this comparison: most of its magnets, ordered alloys and semimetals, every crystal of over 24 atoms, and those with Pr, Nd or a noble gas.", "properties": {"valence offset": {"bar": "missed, with a mean error in a change of 0.92 eV, against a bar of 0.35 and 1.76 for predicting no change", "least_change_taken_as_resolved": "0.95 eV"}, "conduction offset": {"bar": "missed, with a mean error in a change of 0.70 eV, against a bar of 0.35 and 1.42 for predicting no change", "least_change_taken_as_resolved": "0.95 eV"}}}, "known_limit": "Our DFT code often warns that a k-mesh, which is shifted off Γ, lacks the crystal's symmetry. For 107 bulk crystals with that warning, the HSE06 gaps were within 0.1 eV of VASP's. Its effect on the slabs is untested.", "warnings": ["Nothing tests how far the two crystals would react in time, or whether this interface could be grown. Other faces, endings or oxygen contents can give very different values."], "substrate": {"formula": "CuAlO2", "space_group": "R-3m", "lattice_lengths_A": [2.834, 2.834, 16.945], "face": "(01-12)", "cells_in_the_ending": 1, "outer_planes_before_relaxing": "O, CuAl at 0.5 Å, O at 1.0 Å, O at 2.4 Å", "on_the_relaxed_bare_face": "each element's outermost atom lies at a depth of 0.0 Å for O, 0.5 Å for Cu and 0.6 Å for Al", "hse06_gap_eV": 3.5, "r2scan_rvv10_gap_without_spin_orbit_coupling_eV": 2.24, "spin_orbit_coupling_included": true, "bare_ionisation_energy_eV": 5.93, "bare_electron_affinity_eV": 2.43}, "film": {"formula": "ZnTe", "space_group": "F-43m", "lattice_lengths_A": [6.085, 6.085, 6.085], "face": "(110)", "cells_in_the_ending": 1, "outer_planes_before_relaxing": "ZnTe, ZnTe at 2.2 Å", "on_the_relaxed_bare_face": "each element's outermost atom lies at a depth of 0.0 Å for Te and 0.8 Å for Zn", "note": "The lattice lengths are the unstrained crystal's, and the bare levels the strained film's.", "hse06_gap_eV": 2.03, "r2scan_rvv10_gap_without_spin_orbit_coupling_eV": 1.83, "spin_orbit_coupling_included": true, "bare_ionisation_energy_eV": 5.35, "bare_electron_affinity_eV": 3.32}, "fit": "2 cells of ZnTe(110) on 3 of CuAlO₂(01-12), with [001] along [01-1-1], in 50.0 Å² and 132 atoms; the film is strained by −1.2% and −3.4% in the plane and +2.0% along its normal", "values": {"valence_offset_eV": 0.99, "conduction_offset_eV": -0.48, "work_of_separation_J_per_m2": 0.61, "shortest_distance_across_A": 2.1, "interface_dipole_eV": 0.41, "alignment": "straddling (type I), with the lower conduction edge in ZnTe and the higher valence edge in ZnTe"}, "standard_errors": {}, "definitions": {"valence_offset_eV": "The film's valence edge less the substrate's.", "conduction_offset_eV": "The film's conduction edge less the substrate's.", "work_of_separation_J_per_m2": "The energy to part the interface into two relaxed slabs, with the film still strained.", "shortest_distance_across_A": "The shortest distance between an atom of the substrate and one of the film.", "interface_dipole_eV": "How far joining raises the film's levels against the substrate's, from where a common vacuum level puts them."}, "search": ["the learned potential PET-MAD, with D3's dispersion, relaxed 32 placings, and has a work of separation of 0.61 J/m² for this one", "CuAlO₂ ends, before relaxing and in one cell of its face, in O, CuAl at 0.5 Å, O at 1.0 Å, O at 2.4 Å", "ZnTe ends, before relaxing and in one cell of its face, in ZnTe, ZnTe at 2.2 Å"], "other_endings": [], "bonding": "shortest distance across 2.10 Å (Zn–O, the film's atom first); contacts within 1.17 times their covalent radii and 0.7 Å of both atoms' shortest: Zn–O 2.0 per nm² at 2.10 Å, Zn–Cu 6.0 per nm² at 2.63–2.95 Å, Te–Cu 4.0 per nm² at 2.91 Å", "structure": {"cell_A": [[0.0, 5.881, 0.0], [-8.503, 0.0, 0.0], [0.0, 0.0, 50.4]], "symbols": "O Cu Al O O Cu Al O O Cu Al O O Cu Al O O Cu Al O O Cu Al O O Cu Al O O Cu Al O O Cu Al O O Cu Al O O Cu Al O O Cu Al O O Cu Al O O Cu Al O O Cu Al O O Cu Al O O Cu Al O O Cu Al O O Cu Al O O Cu Al O O Cu Al O O Cu Al O O Cu Al O O Cu Al O Zn Te Zn Te Zn Te Zn Te Zn Te Zn Te Zn Te Zn Te Zn Te Zn Te Zn Te Zn Te Zn Te Zn Te Zn Te Zn Te Zn Te Zn Te", "substrate_atoms": 96, "positions_from_the_learned_potential_A": [[-4.25, 2.82, 6.59], [-4.25, 1.03, 7.08], [-5.67, 3.79, 7.16], [-4.25, 5.09, 7.5], [-5.67, 3.54, 8.99], [-5.67, 1.75, 9.46], [-4.25, 4.71, 9.43], [-5.67, 5.85, 9.94], [-4.25, 4.25, 11.29], [-4.25, 2.47, 11.8], [-5.67, 5.41, 11.8], [-4.25, 0.68, 12.31], [-5.67, 4.94, 13.64], [-5.67, 3.15, 14.15], [-4.25, 0.21, 14.15], [-5.67, 1.36, 14.67], [-4.25, 5.62, 15.99], [-4.25, 3.83, 16.51], [-5.67, 0.89, 16.51], [-4.25, 2.04, 17.03], [-5.67, 0.42, 18.35], [-5.67, 4.51, 18.87], [-4.25, 1.57, 18.87], [-5.68, 2.73, 19.38], [-4.25, 1.12, 20.7], [-4.25, 5.23, 21.19], [-5.67, 2.27, 21.22], [-4.25, 3.44, 21.66], [-5.63, 1.82, 23.06], [-5.63, 5.87, 23.59], [-4.25, 3.1, 23.47], [-5.65, 4.06, 24.12], [-1.42, 2.82, 6.59], [-1.42, 1.03, 7.08], [-2.83, 3.79, 7.16], [-1.42, 5.09, 7.5], [-2.84, 3.54, 8.99], [-2.83, 1.75, 9.46], [-1.42, 4.71, 9.43], [-2.83, 5.85, 9.94], [-1.42, 4.25, 11.29], [-1.42, 2.47, 11.8], [-2.83, 5.41, 11.8], [-1.42, 0.68, 12.31], [-2.83, 4.94, 13.64], [-2.83, 3.15, 14.15], [-1.42, 0.21, 14.15], [-2.83, 1.36, 14.67], [-1.42, 5.62, 15.99], [-1.42, 3.83, 16.51], [-2.83, 0.89, 16.51], [-1.42, 2.04, 17.03], [-2.83, 0.42, 18.35], [-2.83, 4.51, 18.87], [-1.42, 1.57, 18.87], [-2.83, 2.73, 19.38], [-1.41, 1.12, 20.73], [-1.41, 5.22, 21.25], [-2.83, 2.27, 21.22], [-1.41, 3.43, 21.76], [-2.87, 1.82, 23.06], [-2.87, 5.87, 23.59], [-1.45, 3.03, 23.61], [-2.86, 4.06, 24.12], [-7.09, 2.82, 6.59], [-7.09, 1.03, 7.08], [-0.0, 3.79, 7.16], [-7.09, 5.09, 7.5], [-0.0, 3.54, 8.99], [-8.5, 1.75, 9.46], [-7.09, 4.71, 9.43], [-0.0, 5.85, 9.94], [-7.09, 4.25, 11.29], [-7.09, 2.47, 11.8], [0.0, 5.41, 11.8], [-7.09, 0.68, 12.31], [-8.5, 4.94, 13.64], [0.0, 3.15, 14.15], [-7.09, 0.21, 14.15], [0.0, 1.36, 14.67], [-7.09, 5.62, 15.99], [-7.09, 3.83, 16.51], [-8.5, 0.89, 16.51], [-7.09, 2.04, 17.03], [0.0, 0.42, 18.35], [0.0, 4.51, 18.87], [-7.09, 1.57, 18.87], [-8.5, 2.73, 19.4], [-7.09, 1.12, 20.73], [-7.09, 5.22, 21.25], [-0.0, 2.28, 21.25], [-7.09, 3.43, 21.76], [-0.0, 1.84, 23.14], [-8.5, 5.86, 23.52], [-7.06, 3.03, 23.61], [-0.0, 4.08, 24.26], [-4.26, 5.81, 43.06], [-6.38, 1.15, 43.81], [-6.38, 2.37, 41.49], [-4.26, 3.9, 41.35], [-4.25, 5.35, 39.17], [-6.38, 0.98, 39.22], [-6.38, 2.4, 37.01], [-4.25, 3.9, 37.01], [-4.25, 5.34, 34.82], [-6.38, 0.96, 34.82], [-6.38, 2.4, 32.62], [-4.25, 3.9, 32.62], [-4.25, 5.28, 30.39], [-6.35, 0.94, 30.45], [-6.38, 2.4, 28.3], [-4.25, 3.91, 28.13], [-4.25, 5.68, 26.17], [-6.53, 1.07, 26.07], [-0.01, 5.81, 43.06], [-2.13, 1.15, 43.81], [-2.13, 2.37, 41.49], [-0.01, 3.9, 41.35], [-0.0, 5.35, 39.17], [-2.13, 0.98, 39.22], [-2.13, 2.4, 37.01], [-0.0, 3.9, 37.01], [-0.0, 5.34, 34.82], [-2.13, 0.96, 34.82], [-2.13, 2.4, 32.62], [-0.0, 3.9, 32.62], [-0.0, 5.37, 30.45], [-2.15, 0.95, 30.45], [-2.13, 2.4, 28.3], [-0.0, 3.88, 28.29], [-0.0, 5.18, 26.06], [-1.98, 1.07, 26.07]], "relaxed_positions_A": [[-4.25, 2.82, 6.59], [-4.25, 1.03, 7.08], [-5.67, 3.79, 7.16], [-4.25, 5.09, 7.5], [-5.67, 3.54, 8.99], [-5.67, 1.75, 9.46], [-4.25, 4.71, 9.43], [-5.67, 5.85, 9.94], [-4.25, 4.25, 11.29], [-4.25, 2.47, 11.8], [-5.67, 5.41, 11.8], [-4.25, 0.68, 12.31], [-5.67, 4.94, 13.64], [-5.67, 3.15, 14.15], [-4.25, 0.21, 14.15], [-5.67, 1.36, 14.67], [-4.25, 5.62, 15.99], [-4.25, 3.83, 16.51], [-5.67, 0.89, 16.51], [-4.25, 2.04, 17.03], [-5.67, 0.42, 18.35], [-5.67, 4.51, 18.87], [-4.25, 1.57, 18.87], [-5.68, 2.73, 19.38], [-4.25, 1.12, 20.7], [-4.25, 5.23, 21.2], [-5.67, 2.26, 21.22], [-4.25, 3.44, 21.66], [-5.64, 1.8, 23.06], [-5.62, 5.84, 23.54], [-4.25, 3.08, 23.47], [-5.64, 4.05, 24.11], [-1.42, 2.82, 6.59], [-1.42, 1.03, 7.08], [-2.83, 3.79, 7.16], [-1.42, 5.09, 7.5], [-2.84, 3.54, 8.99], [-2.83, 1.75, 9.46], [-1.42, 4.71, 9.43], [-2.83, 5.85, 9.94], [-1.42, 4.25, 11.29], [-1.42, 2.47, 11.8], [-2.83, 5.41, 11.8], [-1.42, 0.68, 12.31], [-2.83, 4.94, 13.64], [-2.83, 3.15, 14.15], [-1.42, 0.21, 14.15], [-2.83, 1.36, 14.67], [-1.42, 5.62, 15.99], [-1.42, 3.83, 16.51], [-2.83, 0.89, 16.51], [-1.42, 2.04, 17.03], [-2.83, 0.42, 18.35], [-2.83, 4.51, 18.87], [-1.42, 1.57, 18.87], [-2.83, 2.73, 19.38], [-1.41, 1.11, 20.72], [-1.41, 5.21, 21.25], [-2.83, 2.26, 21.22], [-1.41, 3.43, 21.76], [-2.87, 1.8, 23.06], [-2.88, 5.84, 23.54], [-1.45, 3.01, 23.61], [-2.86, 4.05, 24.11], [-7.09, 2.82, 6.59], [-7.09, 1.03, 7.08], [-0.0, 3.79, 7.16], [-7.09, 5.09, 7.5], [-0.0, 3.54, 8.99], [-8.5, 1.75, 9.46], [-7.09, 4.71, 9.43], [-0.0, 5.85, 9.94], [-7.09, 4.25, 11.29], [-7.09, 2.47, 11.8], [0.0, 5.41, 11.8], [-7.09, 0.68, 12.31], [-8.5, 4.94, 13.64], [0.0, 3.15, 14.15], [-7.09, 0.21, 14.15], [0.0, 1.36, 14.67], [-7.09, 5.62, 15.99], [-7.09, 3.83, 16.51], [-8.5, 0.89, 16.51], [-7.09, 2.04, 17.03], [0.0, 0.42, 18.35], [0.0, 4.51, 18.87], [-7.09, 1.57, 18.87], [-8.5, 2.73, 19.39], [-7.09, 1.11, 20.72], [-7.09, 5.21, 21.25], [0.0, 2.27, 21.25], [-7.09, 3.43, 21.76], [-0.0, 1.82, 23.14], [-8.5, 5.84, 23.51], [-7.05, 3.01, 23.61], [-0.0, 4.05, 24.26], [-4.26, 5.82, 43.09], [-6.38, 1.16, 43.84], [-6.38, 2.38, 41.52], [-4.26, 3.91, 41.38], [-4.25, 5.36, 39.2], [-6.38, 0.99, 39.26], [-6.38, 2.41, 37.04], [-4.25, 3.91, 37.04], [-4.25, 5.35, 34.85], [-6.38, 0.97, 34.85], [-6.38, 2.41, 32.65], [-4.25, 3.91, 32.65], [-4.25, 5.28, 30.41], [-6.35, 0.96, 30.48], [-6.39, 2.39, 28.31], [-4.25, 3.92, 28.15], [-4.25, 5.67, 26.15], [-6.53, 1.07, 26.07], [-0.01, 5.82, 43.09], [-2.13, 1.16, 43.84], [-2.13, 2.38, 41.52], [-0.01, 3.91, 41.38], [-0.0, 5.36, 39.2], [-2.13, 0.99, 39.26], [-2.13, 2.41, 37.04], [-0.0, 3.91, 37.04], [-0.0, 5.35, 34.85], [-2.13, 0.97, 34.85], [-2.13, 2.41, 32.65], [-0.0, 3.91, 32.65], [-0.0, 5.38, 30.47], [-2.16, 0.96, 30.48], [-2.12, 2.39, 28.31], [-0.0, 3.9, 28.31], [-0.0, 5.16, 26.04], [-1.97, 1.07, 26.07]], "largest_force_eV_per_A": 0.021}, "run_times": ["structure search with the learned potential PET-MAD and D3 (132 atoms): 349 s on 16 vCPUs (AMD EPYC).", "r²SCAN+rVV10 potentials and edges of a bulk crystal in our DFT code, 2 runs (2 to 4 atoms): 4 to 5 s each on 16 vCPUs (AMD EPYC).", "HSE06 band edges of a bulk crystal in our DFT code, 2 runs (2 to 4 atoms): 6 to 26 s each on 16 vCPUs (AMD EPYC, Intel Xeon).", "r²SCAN+rVV10 relaxation of a slab in our DFT code, 3 runs (36 to 132 atoms): 23 to 203 s each on 16 vCPUs (AMD EPYC).", "r²SCAN+rVV10 single point of a slab in our DFT code, 3 runs (36 to 132 atoms): 23 to 158 s each on 16 vCPUs (AMD EPYC)."]}